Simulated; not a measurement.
{"title": "Ordered monolayers of R–NH₂ (R = octyl) on bare Ni(111)", "method": "Plane-wave PAW DFT in VASP 6.6.1, at 0 K with no vibrations. rev-vdW-DF2 relaxed the structures, and r²SCAN+rVV10, optB88-vdW and BEEF-vdW are single points on those. The three vdW-DFs use VASP's recommended PAW datasets at 500 eV, and r²SCAN+rVV10 harder ones at 600 eV. The single points have real-space projectors, a dipole correction and on a metal a finer mesh of k-points than the relaxations. Smearing is Gaussian, of 0.15 eV on a metal and otherwise 0.03, and energies are extrapolated to none. At each density, rigid molecules with extended chains were packed from random starts, the learned potential PET-MAD-S with D3 relaxed and varied the best of those, and DFT relaxed the lowest few. The free molecule is the lowest of up to four conformers, with its chain extended. The face is a ferromagnet, with collinear spins.", "known_errors": "This kind of calculation missed our marks against measured monolayers, each of which was compared at its measured density, or else at the one with the lowest energy per molecule. For 33 layers the change of work function was off by 0.5 to 0.6 eV (69 to 87%, by the functional), mostly too negative, which is about as poor as guessing one value. Only 8 of those were measured from a clean face, and there rev-vdW-DF2 was off by 0.4 eV (56%). The tilts of 22 were off by 23° (109%), mostly too large. The thicknesses of 13 were off by 18%, and the densities of 18 by 19%, both mostly too small. The energies are unchecked. A second, harder search of 55 random layers found a packing over 0.1 eV lower for 3 of them, by up to 0.3 eV (16%). It moved their changes of work function, which depend strongly on the packing, by about 0.14 eV (12%) on average, and by up to 1.6 eV. Finer k-points moved 16 layers' energies by at most 0.02 eV (0.3% on average). The layer is a perfect crystal with at most three molecules in its cell, on a flat face. So small a cell can space the heads unevenly, which overstates a layer's crowding. A real layer has disordered chains, domains and pinholes, and may rebuild the face, as thiolates do on Cu, Ag and Au by binding adatoms. The search started from the stated form of the head, with acidic protons free to move, so another form may be lower. No barrier to forming the layer, or to its falling apart, was calculated. The energies leave out the entropy that a gas loses on binding, and any solvent, so they don't by themselves say which density forms. ", "face": {"name": "bare Ni(111)", "made": "The slab was cut from the bulk crystal, with 4 atomic layers. The lowest 2 are held at the bulk's places. It keeps the lattice constants of r²SCAN+rVV10, and was relaxed again in each layer's own cell."}, "molecule": {"formula": "C₈H₁₉N", "smiles": "NCCCCCCCC", "R": "octyl"}, "equation": "R–NH₂ → RNH₂*", "notation": "* marks what is on the face, and a negative energy is downhill from the clean face and the gas. A tilt is from the face's normal, and the thickness runs from the clean face's highest atom to each molecule's highest, both other than H, and is averaged over the cell's molecules. The change of work function is that of the vacuum level over the face, against that under the slab. The change of moment is the whole cell's spin less the clean slab's, and is uncertain by about 0.2 μB, a third of a thiolate's.", "layers": [{"molecules_per_nm²": 5.5, "area_per_molecule_Å²": 18.2, "molecules_in_the_cell": 2, "k_points": "5×10, and 4×7 in r²SCAN+rVV10", "energy_of_the_equation_per_molecule_eV": {"rev-vdW-DF2": -1.37, "r²SCAN+rVV10": -1.44, "optB88-vdW": -1.68, "BEEF-vdW": -0.94}, "energy_per_area_in_rev-vdW-DF2_eV_per_nm²": -7.5, "change_of_work_function_eV": {"rev-vdW-DF2": -2.2, "r²SCAN+rVV10": -2.12, "optB88-vdW": -2.18, "BEEF-vdW": -2.1}, "change_of_moment_per_molecule_μB": {"rev-vdW-DF2": -0.2, "r²SCAN+rVV10": -0.2, "optB88-vdW": -0.2, "BEEF-vdW": -0.1}, "work_function_of_the_clean_slab_eV": {"rev-vdW-DF2": 5.38, "r²SCAN+rVV10": 5.02, "optB88-vdW": 5.39, "BEEF-vdW": 5.28}, "tilt_of_each_tail_degrees": [23, 23], "thickness_Å": 11.9, "gauche_bonds_within_the_cell's_tails": 0, "each_molecule's_bonds_to_the_face_Å": ["none", "N–Ni 2.01"], "packings_relaxed_with_the_potential": 80, "DFT's_other_packings_above_it_eV_per_molecule": [0.03, 0.04], "notes_on_the_results": {"doubts": ["Not every molecule has a bond to the face, going by distances."]}}, {"molecules_per_nm²": 4.81, "area_per_molecule_Å²": 20.8, "molecules_in_the_cell": 1, "k_points": "8×10, and 6×7 in r²SCAN+rVV10", "energy_of_the_equation_per_molecule_eV": {"rev-vdW-DF2": -1.43, "r²SCAN+rVV10": -1.51, "optB88-vdW": -1.71, "BEEF-vdW": -0.95}, "energy_per_area_in_rev-vdW-DF2_eV_per_nm²": -6.9, "change_of_work_function_eV": {"rev-vdW-DF2": -3.14, "r²SCAN+rVV10": -3.02, "optB88-vdW": -3.1, "BEEF-vdW": -3.06}, "change_of_moment_per_molecule_μB": {"rev-vdW-DF2": -0.2, "r²SCAN+rVV10": -0.3, "optB88-vdW": -0.2, "BEEF-vdW": -0.2}, "work_function_of_the_clean_slab_eV": {"rev-vdW-DF2": 5.36, "r²SCAN+rVV10": 5.0, "optB88-vdW": 5.38, "BEEF-vdW": 5.27}, "tilt_of_each_tail_degrees": [32], "thickness_Å": 10.8, "gauche_bonds_within_the_cell's_tails": 0, "each_molecule's_bonds_to_the_face_Å": ["N–Ni 2.04"], "packings_relaxed_with_the_potential": 66, "DFT's_other_packings_above_it_eV_per_molecule": [0.01, 0.02]}, {"molecules_per_nm²": 3.85, "area_per_molecule_Å²": 26.0, "molecules_in_the_cell": 1, "k_points": "7×10, and 5×8 in r²SCAN+rVV10", "energy_of_the_equation_per_molecule_eV": {"rev-vdW-DF2": -1.46, "r²SCAN+rVV10": -1.61, "optB88-vdW": -1.73, "BEEF-vdW": -0.79}, "energy_per_area_in_rev-vdW-DF2_eV_per_nm²": -5.6, "change_of_work_function_eV": {"rev-vdW-DF2": -2.7, "r²SCAN+rVV10": -2.65, "optB88-vdW": -2.69, "BEEF-vdW": -2.63}, "change_of_moment_per_molecule_μB": {"rev-vdW-DF2": -0.2, "r²SCAN+rVV10": -0.3, "optB88-vdW": -0.2, "BEEF-vdW": -0.2}, "work_function_of_the_clean_slab_eV": {"rev-vdW-DF2": 5.37, "r²SCAN+rVV10": 5.03, "optB88-vdW": 5.39, "BEEF-vdW": 5.28}, "tilt_of_each_tail_degrees": [52], "thickness_Å": 8.4, "gauche_bonds_within_the_cell's_tails": 0, "each_molecule's_bonds_to_the_face_Å": ["N–Ni 2.05"], "packings_relaxed_with_the_potential": 66, "DFT's_other_packings_above_it_eV_per_molecule": [0.03, 0.04]}], "between_the_densities": {"molecules_per_nm²_with_the_lowest_energy_per_molecule": {"rev-vdW-DF2": 3.85, "r²SCAN+rVV10": 3.85, "optB88-vdW": 3.85, "BEEF-vdW": 4.81}, "one_density_is_within_0.05_eV_of_the_lowest_in_every_method": false, "energy_of_each_added_molecule_eV": {"from 3.85 to 4.81 per nm²": {"rev-vdW-DF2": -1.3, "r²SCAN+rVV10": -1.1, "optB88-vdW": -1.6, "BEEF-vdW": -1.6}, "from 4.81 to 5.50 per nm²": {"rev-vdW-DF2": -0.9, "r²SCAN+rVV10": -1.0, "optB88-vdW": -1.4, "BEEF-vdW": -0.9}}, "note": "An added molecule's energy is a small difference between two layers, which magnifies their errors several times."}, "structure_of_one_layer": {"molecules_per_nm²": 4.81, "cell_Å": [[-4.901, 0.0, 0.0], [0.0, -4.244, 0.0], [0.0, 0.0, 36.0]], "atoms_Å": ["Ni -2.45 -2.83 1.00 held", "Ni -1.23 -3.54 3.00 held", "Ni -4.90 -0.01 4.99", "Ni -3.69 -0.70 6.99", "Ni 0.00 -2.83 1.00 held", "Ni -3.68 -3.54 3.00 held", "Ni -2.45 0.02 5.04", "Ni -1.21 -0.71 6.99", "Ni -1.23 -0.71 1.00 held", "Ni 0.00 -1.41 3.00 held", "Ni -3.66 -2.13 5.03", "Ni -2.46 -2.83 7.20", "Ni -3.68 -0.71 1.00 held", "Ni -2.45 -1.41 3.00 held", "Ni -1.24 -2.13 5.02", "Ni -4.90 -2.84 6.97", "N -2.30 -2.73 9.23", "C -3.50 -2.48 10.05", "C -3.21 -2.02 11.48", "C -4.48 -1.67 12.24", "C -4.24 -1.12 13.64", "C -5.53 -0.75 14.37", "C -5.33 -0.17 15.77", "C -6.65 0.19 16.46", "C -6.47 0.76 17.86", "H -1.63 -1.96 9.31", "H -1.81 -3.59 9.52", "H -4.11 -3.40 10.03", "H -4.09 -1.71 9.51", "H -2.64 -2.80 12.02", "H -2.55 -1.13 11.44", "H -5.14 -2.56 12.30", "H -5.06 -0.92 11.65", "H -3.68 -1.86 14.24", "H -3.59 -0.22 13.58", "H -6.10 -0.02 13.76", "H -6.18 -1.65 14.43", "H -4.69 0.73 15.72", "H -4.78 -0.90 16.40", "H -7.29 -0.71 16.50", "H -7.20 0.91 15.82", "H -5.84 1.67 17.84", "H -5.98 0.04 18.53", "H -7.44 1.04 18.31"]}, "run_times": ["rev-vdW-DF2 relaxation of a molecule in VASP, with the learned potential PET-MAD-S choosing the steps, 2 runs (28 atoms): 209 to 240 s each on 32 vCPUs (AMD EPYC, Intel Xeon).", "single points of a molecule in VASP, in rev-vdW-DF2, optB88-vdW, BEEF-vdW (28 atoms): 288 s on 32 vCPUs (AMD EPYC).", "single points of a molecule in VASP, in r²SCAN+rVV10 (28 atoms): 267 s on 32 vCPUs (AMD EPYC).", "search over packings with the learned potential PET-MAD-S and D3 (84 atoms): 353 s on 32 vCPUs (AMD EPYC).", "rev-vdW-DF2 relaxation in VASP, with the learned potential PET-MAD-S choosing the steps, 3 runs (84 atoms): 2,983 to 10,826 s each on 32 vCPUs (AMD EPYC, Intel Xeon).", "rev-vdW-DF2 relaxation in VASP, with the learned potential PET-MAD-S choosing the steps, 13 runs (16 to 48 atoms): 904 to 4,772 s each on 16 vCPUs (AMD EPYC).", "single points in VASP, in rev-vdW-DF2, optB88-vdW, BEEF-vdW, with spin, 8 runs (16 to 84 atoms): 1,719 to 7,096 s each on 32 vCPUs (AMD EPYC, Intel Xeon).", "single points in VASP, in r²SCAN+rVV10, with spin, 6 runs (16 to 84 atoms): 4,888 to 17,779 s each on 32 vCPUs (AMD EPYC, Intel Xeon).", "search over packings with the learned potential PET-MAD-S and D3, 2 runs (44 to 48 atoms): 186 to 289 s each on 16 vCPUs (AMD EPYC, Intel Xeon)."]}